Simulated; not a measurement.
{"reaction": "Si(OCH3)3(CH2CH2CH3) + cyclo[NHSiH2NHSiH2] → Si(OCH3)2(CH2CH2CH3)(cyclo[NSiH2NHSiH2]) + CH3OH", "site": "cyclo[NHSiH2NHSiH2] stands for a silazane ring of two Si. The surface is silicon nitride.", "what": "Exchange. It breaks Si–O and H–N, and makes Si–N and H–O.", "about": "In area-selective deposition, unwanted growth often starts at a few sites or flaws of the surface that should stay bare. This is one first reaction at such a site, of a precursor, a fragment of one, an inhibitor, a co-reactant or a by-product. The second reactant is a small molecule that stands for one site of a surface, and its other groups only cap the bonds that would go on into the solid. It's free in the gas, so it lacks the solid's stiffness, crowding and neighbouring sites, and a cap that bends round and binds can set a value or a trend. Each molecule is taken as a monomer, though some dimerise, as many of Al's do. The entropies and rates are those of two free molecules, so they don't give a chance of sticking to a surface. The reaction was listed by rule, so the same pair may react faster in another way, and its molecules may never have been made. A complex may be held by a cap, and needn't be the lowest. Formulas show which atoms were joined at the start, and no multiple bonds.", "method": {"program": "PySCF 2.15.1, in Gaussian basis sets with density fitting. Elements beyond Kr have scalar-relativistic core potentials, and lighter ones no relativity.", "search": "The learned potential OrbMol-v2 searched each molecule's shapes, conformers and spins. It sought the path from random guesses with the bonds half made, and by drawing the free molecules together, and followed each saddle down on both sides. Isomers of one complex are taken to interconvert freely.", "structures": "The lowest few forms of each molecule and the lowest path's saddles were relaxed in ωB97X-D3(BJ), in def2-TZVP with def2-SVP on C and H. So were that path's intermediates, and the reactants' complex and the deepest one where the potential binds them by over 34 kJ/mol, in one whole spin. That functional also gave the harmonic vibrations (by finite differences), the dipoles, the Mayer bond orders and the Hirshfeld charges, whose free atoms are spherical, spin-restricted Hartree–Fock ones.", "energies": "Single points on those structures in def2-TZVPD, with no counterpoise correction. ωB97M-V is the main method, and each molecule has the spin that is lowest in it. Open shells are unrestricted, and so is a singlet saddle, pair's complex or molecule with a partly filled d shell, where ωB97X-D3(BJ) finds that lower. Those states were tested for stability only in that functional, from which the others start. The d⁰ molecules of Cr, Ru and Os were tested too, unless a doubt says otherwise, but are taken as open shells only where all four functionals prefer that by 8 kJ/mol or more, since exact exchange favours it. Other singlet molecules are restricted and untested. r²SCAN has no exact exchange, and usually puts barriers too low. Spin–orbit coupling is left out, but for the levels of free O, OH and halogen atoms, which are from separate first-order PBE0 runs in our DFT code.", "thermal_terms": "Ideal gases at 1 bar, of rigid rotors with unscaled harmonic vibrations, each in one conformer. The entropy of modes under about 100 cm⁻¹ is damped by Grimme's formula. All the methods share these terms.", "rates": "Transition-state theory from the free reactants over each saddle, with Eckart's tunnelling. That is in series with their meeting, as hard spheres 5 Å across, and with the products' parting, by detailed balance with such a meeting (or for a single product, with its falling apart at kT/h). They're forward rates, in the limit of high pressure, with any complex in a steady state. An error of 10 kJ/mol changes one eightfold at 300 °C. The shared entropies' error can be tenfold too, and isn't in the spread."}, "known_errors": ["Against measurements on small molecules, ωB97M-V missed three of our five marks. Its reaction enthalpies are off by 7 kJ/mol on average (8%) in 27 cases with no transition metal, which passed, and by 20 (24%) in 14 with one, which missed. Its 16 rates of abstraction are off threefold on average, which passed. Its 12 other rates are off twentyfold, and their changes between like cases by 106%, which missed. The worst are its only two of transition metals: Ti(NMe2)4 with NH3 is ten million times too slow, for no known reason, and Fe(CO)4 with H2, which changes spin, 20,000 times too fast. Its 20 activation energies are off by 7 kJ/mol (42%), which missed. In that order CCSD(T), which lacks that Ti case, is off by 6%, 16%, elevenfold, eightfold and 21%. Four more cases have no calculated rate. Nearly all the rates are of silanes and germanes, and none is of Mo, W, Ru, Rh or Ir, nor of an exchange between centres, a silylation, an addition to an oxo or a transfer of O.", "In 47 random cases with a rate, most of them small, a separate search from other random starts gave one over ten times higher in 1 (2%), by 300,000 times, and over ten times lower in 2.", "DFT refines only the potential's lowest saddle for a stage, unless that fails. ", "No site's model was checked against a measurement on a surface. So a small difference between two sites may be chance."], "molecules": {"Si(OCH3)3(CH2CH2CH3)": {"spin": "singlet", "reacting_bonds": ["Si–O 1.64 Å, order 1.21"], "charges_e": ["Si +0.51"], "dipole_D": 1.36, "symmetry_number": 1}, "cyclo[NHSiH2NHSiH2]": {"spin": "singlet", "reacting_bonds": ["H–N 1.00 Å, order 0.96"], "dipole_D": 0.0, "symmetry_number": 4}, "Si(OCH3)2(CH2CH2CH3)(cyclo[NSiH2NHSiH2])": {"spin": "singlet", "reacting_bonds": ["Si–N 1.70 Å, order 1.13"], "charges_e": ["Si +0.50"], "dipole_D": 0.58, "symmetry_number": 1}, "CH3OH": {"spin": "singlet", "reacting_bonds": ["H–O 0.96 Å, order 0.98"], "dipole_D": 1.78, "symmetry_number": 1}}, "reaction_enthalpy_at_298_K_kJ_mol": {"ωB97M-V": 14.8, "PW6B95-D3(BJ)": 13.9, "PBE0-D3(BJ)": 8.8, "r²SCAN-D4": 16.4, "range": "7.6 kJ/mol, 56% of their mean size", "signs": "agree"}, "of_which_zero_point_kJ_mol": 0.1, "reaction_entropy_at_298_K_J_mol_K": -8.9, "ωB97M-V_reaction_free_energy_at_1_bar_kJ_mol": {"100 °C": 18.4, "200 °C": 19.8, "300 °C": 21.3, "400 °C": 22.9}, "paths": [{"whole_spin": "singlet", "tries": 224, "path": "The lowest found. A lower one may exist.", "stages": [{"saddle_between": "the reactants' complex and the products' complex, by descents on the potential, whose saddle is like this one", "imaginary_mode_cm-1": "1154i", "enthalpy_over_the_free_reactants_at_298_K_kJ_mol": {"ωB97M-V": 113.7, "PW6B95-D3(BJ)": 111.0, "PBE0-D3(BJ)": 104.6, "r²SCAN-D4": 106.9, "range": "9.1 kJ/mol, 8% of their mean size", "signs": "agree"}, "of_which_zero_point_kJ_mol": -1.7, "entropy_at_298_K_J_mol_K": -212.0, "parting": ["Si–O 1.95 Å, order 0.69", "H–N 1.23 Å, order 0.46"], "forming": ["Si–N 1.85 Å, order 0.82", "H–O 1.25 Å, order 0.42"], "charge_on_the_first_reactants_atoms_e": -0.1, "structure_Å": "C 0.00 0.00 0.00; H 0.34 -0.33 1.00; H -0.97 -0.48 -0.21; H 0.70 -0.40 -0.74; C -0.11 1.52 -0.07; H 0.86 1.97 0.18; H -0.81 1.86 0.71; C -0.58 2.05 -1.44; H -0.80 3.12 -1.35; H -1.52 1.56 -1.73; Si 0.68 1.85 -2.82; O 1.85 2.99 -2.30; C 1.59 4.25 -1.72; H 0.74 4.77 -2.18; H 2.48 4.89 -1.84; H 1.38 4.16 -0.64; O 0.28 2.44 -4.32; C 0.56 3.73 -4.82; H -0.17 4.47 -4.45; H 1.57 4.07 -4.54; H 0.49 3.71 -5.92; O -0.13 0.15 -3.34; C -1.09 -0.05 -4.35; H -0.69 0.20 -5.35; H -1.96 0.60 -4.17; H -1.43 -1.10 -4.34; N 2.05 0.61 -2.96; H 1.10 -0.08 -3.33; Si 3.38 1.00 -4.07; H 3.39 2.38 -4.61; H 3.41 0.05 -5.22; N 4.48 0.65 -2.80; H 5.48 0.68 -2.72; Si 3.22 0.27 -1.68; H 3.12 1.11 -0.47; H 3.17 -1.16 -1.26"}], "lowest_complexes_found": [{"what": "the reactants' complex", "enthalpy_over_the_free_reactants_at_298_K_kJ_mol": {"ωB97M-V": -30.5, "PW6B95-D3(BJ)": -29.1, "PBE0-D3(BJ)": -29.8, "r²SCAN-D4": -29.5, "range": "1.4 kJ/mol, 5% of their mean size", "signs": "agree"}, "entropy_at_298_K_J_mol_K": -154.7, "parting": ["Si–O 1.64 Å, order 1.17", "H–N 1.00 Å, order 0.94"], "forming": ["Si–N 3.41 Å, order 0.03", "H–O 2.20 Å, order 0.03"], "charge_on_the_first_reactants_atoms_e": 0.1}]}], "rates": {"°C": [100, 200, 300, 400], "log10_rate_constant_cm3_per_molecule_and_s": {"ωB97M-V": [-32.9, -29.5, -27.2, -25.5], "PW6B95-D3(BJ)": [-32.6, -29.2, -27.0, -25.3], "PBE0-D3(BJ)": [-31.7, -28.5, -26.4, -24.8], "r²SCAN-D4": [-32.0, -28.8, -26.6, -25.0], "range": [1.2, 1.0, 0.8, 0.7]}, "ωB97M-V_log10_chance_per_collision": [-23.4, -20.0, -17.8, -16.1], "ωB97M-V_limited_at_300_°C_by": "a saddle", "ωB97M-V_tunnelling_factor_at_the_highest_saddle": [2.7, 1.8, 1.5, 1.3]}, "doubts": ["Some of these results are doubtful; see the notes after them."], "notes_on_the_results": {"doubts": ["cyclo[NHSiH2NHSiH2] has an imaginary mode, of 164i cm⁻¹, which is counted as real. A lower structure may lie near."]}, "run_times": ["search over shapes, conformers and spins, with the learned potential OrbMol-v2, 2 runs (26 to 30 atoms): 118 to 262 s each on 16 vCPUs (AMD EPYC).", "ωB97X-D3(BJ) relaxations and vibrations, and single points in four functionals, in PySCF, 2 runs (10 to 26 atoms): 187 to 1,726 s each on 8 vCPUs (AMD EPYC).", "search over shapes, conformers and spins, with the learned potential OrbMol-v2, 2 runs (6 to 10 atoms): 12 to 28 s each on 4 vCPUs (AMD EPYC).", "ωB97X-D3(BJ) relaxations and vibrations, and single points in four functionals, in PySCF (30 atoms): 3,173 s on 16 vCPUs (AMD EPYC).", "ωB97X-D3(BJ) relaxations and vibrations, and single points in four functionals, in PySCF (6 atoms): 31 s on 4 vCPUs (AMD EPYC).", "search for a reaction's path, with the learned potential OrbMol-v2, 2 runs (36 atoms): 2,389 to 3,213 s each on 16 vCPUs (AMD EPYC).", "ωB97X-D3(BJ) saddle search and vibrations, and single points in four functionals, in PySCF (36 atoms): 3,079 s on 32 vCPUs (AMD EPYC).", "ωB97X-D3(BJ) relaxation of a complex, its vibrations, and single points in four functionals, in PySCF (36 atoms): 3,455 s on 32 vCPUs (AMD EPYC)."]}